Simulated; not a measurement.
{"material": "I-42m Ag₂BaGeS₄(001) on P4₂/mnm MgTa₂O₆(100)", "family": "junctions of semiconductors and insulators", "design": {"substrate": "MgTa2O6", "film": "Ag2BaGeS4", "fit": 1}, "method": "One abrupt interface between two stoichiometric slabs in vacuum, at 0 K, with the film strained to the substrate. Indices are on the axes of each space group's standard setting. Each crystal was relaxed beforehand in r²SCAN+rVV10 in VASP. The learned potential PET-MAD ranked its faces and endings, and with D3 chose the arrangement, and but for magnetic metals and some other magnets set the film's thinning and inner displacements and each slab's far face, which DFT holds as they are. r²SCAN+rVV10 in our DFT code (PAW, 480 eV, dipole correction) relaxed up to 6 Å on each side of the interface, and the same atoms of each slab alone, for up to three pairs of endings. The values are those of the pair with the highest work of separation less the cost of its two cuts, which is the potential's less what the bare slabs gain in DFT. Band edges are those of the unstrained bulk crystals in HSE06, plus any spin–orbit shift from r²SCAN in VASP, lined up by the atoms' potentials in each slab's middle, and followed to the interface along any field there.", "check_against_measurements": {"summary": "The valence offsets were compared with published measurements on 103 pairs, whatever face was measured, and the conduction offsets on 40, many of them derived from measured gaps. They were 0.91 and 0.93 eV off (root mean square). Half of the valence offsets were within 0.38 eV, but 19 missed by over 1 eV, and the worst by 3.9 eV. Sorted afterwards, those with a face that is said to be made neutral by a partly filled plane, or with a warning of a field, did no better than predicting no change, and those with a gap of over 6 eV were about 1.2 eV off. The work and the dipole are unchecked. About a fifth of the library was added after this comparison: most of its magnets, ordered alloys and semimetals, every crystal of over 24 atoms, and those with Pr, Nd or a noble gas.", "properties": {"valence offset": {"bar": "missed, with a mean error in a change of 0.92 eV, against a bar of 0.35 and 1.76 for predicting no change", "least_change_taken_as_resolved": "0.95 eV"}, "conduction offset": {"bar": "missed, with a mean error in a change of 0.70 eV, against a bar of 0.35 and 1.42 for predicting no change", "least_change_taken_as_resolved": "0.95 eV"}}}, "known_limit": "Our DFT code often warns that a k-mesh, which is shifted off Γ, lacks the crystal's symmetry. For 107 bulk crystals with that warning, the HSE06 gaps were within 0.1 eV of VASP's. Its effect on the slabs is untested.", "warnings": ["Nothing tests how far the two crystals would react in time, or whether this interface could be grown. Other faces, endings or oxygen contents can give very different values."], "caution": "Some of these results are doubtful; see the notes after them.", "substrate": {"formula": "MgTa2O6", "space_group": "P4_2/mnm", "lattice_lengths_A": [4.706, 4.706, 9.176], "face": "(100)", "cells_in_the_ending": 1, "outer_planes_before_relaxing": "O₃, MgTa₂ at 1.0 Å, O₃ at 1.9 Å, O₃ at 2.4 Å", "on_the_relaxed_bare_face": "each element's outermost atom lies at a depth of 0.0 Å for O, 1.0 Å for Mg and 1.1 Å for Ta", "hse06_gap_eV": 4.44, "r2scan_rvv10_gap_without_spin_orbit_coupling_eV": 3.41, "spin_orbit_coupling_included": true, "bare_ionisation_energy_eV": 9.03, "bare_electron_affinity_eV": 4.58}, "film": {"formula": "Ag2BaGeS4", "space_group": "I-42m", "lattice_lengths_A": [6.813, 6.813, 8.001], "face": "(001)", "cells_in_the_ending": 1, "outer_planes_before_relaxing": "Ag, S₂ at 0.7 Å, BaGe at 2.0 Å (the cut goes through a plane of Ag₂, and leaves it partly filled, with Ag)", "on_the_relaxed_bare_face": "each element's outermost atom lies at a depth of 0.0 Å for S, 0.0 Å for Ag, 1.2 Å for Ge and 1.6 Å for Ba", "note": "The lattice lengths are the unstrained crystal's, and the bare levels the strained film's.", "hse06_gap_eV": 1.63, "r2scan_rvv10_gap_without_spin_orbit_coupling_eV": 0.98, "spin_orbit_coupling_included": true, "bare_ionisation_energy_eV": 5.58, "bare_electron_affinity_eV": 3.95}, "fit": "2 cells of Ag₂BaGeS₄(001) on 2 of MgTa₂O₆(100), with [1-10] along [001], in 86.4 Å² and 240 atoms; the film is strained by −2.3% and −4.8% in the plane and +5.9% along its normal", "values": {"valence_offset_eV": 2.57, "conduction_offset_eV": -0.25, "work_of_separation_J_per_m2": 0.59, "shortest_distance_across_A": 2.4, "interface_dipole_eV": -0.88, "alignment": "straddling (type I), with the lower conduction edge in Ag₂BaGeS₄ and the higher valence edge in Ag₂BaGeS₄"}, "standard_errors": {}, "definitions": {"valence_offset_eV": "The film's valence edge less the substrate's.", "conduction_offset_eV": "The film's conduction edge less the substrate's.", "work_of_separation_J_per_m2": "The energy to part the interface into two relaxed slabs, with the film still strained.", "shortest_distance_across_A": "The shortest distance between an atom of the substrate and one of the film.", "interface_dipole_eV": "How far joining raises the film's levels against the substrate's, from where a common vacuum level puts them."}, "search": ["the learned potential PET-MAD, with D3's dispersion, relaxed 32 placings, and has a work of separation of 0.61 J/m² for this one", "MgTa₂O₆ ends, before relaxing and in one cell of its face, in O₃, MgTa₂ at 1.0 Å, O₃ at 1.9 Å, O₃ at 2.4 Å", "Ag₂BaGeS₄ ends, before relaxing and in one cell of its face, in Ag, S₂ at 0.7 Å, BaGe at 2.0 Å (the cut goes through a plane of Ag₂, and leaves it partly filled, with Ag)"], "other_endings": [], "bonding": "shortest distance across 2.40 Å (Ag–O, the film's atom first); contacts within 1.17 times their covalent radii and 0.7 Å of both atoms' shortest: Ag–O 2.3 per nm² at 2.40 Å, Ba–O 2.3 per nm² at 2.64–2.68 Å, S–Mg 1.2 per nm² at 2.71 Å, S–Ta 2.3 per nm² at 2.72–2.74 Å, Ag–Mg 1.2 per nm² at 3.09 Å", "structure": {"cell_A": [[0.0, 9.176, 0.0], [-9.411, 0.0, 0.0], [0.0, 0.0, 57.6]], "symbols": "O O O Mg Ta Ta O O O O O O Mg Ta Ta O O O O O O Mg Ta Ta O O O O O O Mg Ta Ta O O O O O O Mg Ta Ta O O O O O O Mg Ta Ta O O O O O O Mg Ta Ta O O O O O O Mg Ta Ta O O O O O O Mg Ta Ta O O O O O O Mg Ta Ta O O O O O O Mg Ta Ta O O O O O O Mg Ta Ta O O O O O O Mg Ta Ta O O O O O O Mg Ta Ta O O O O O O Mg Ta Ta O O O O O O Mg Ta Ta O O O Ag S S Ba Ge S S Ag Ag S S Ba Ge S S Ag Ag S S Ba Ge S S Ag Ag S S Ba Ge S S Ag Ag S S Ba Ge S S Ag Ag S S Ba Ge S S Ag Ag S S Ba Ge S S Ag Ag S S Ba Ge S S Ag Ag S S Ba Ge S S Ag Ag S S Ba Ge S S Ag Ag S S Ba Ge S S Ag Ag S S Ba Ge S S Ag", "substrate_atoms": 144, "positions_from_the_learned_potential_A": [[-1.88, 6.27, 6.87], [-1.88, 2.91, 6.87], [-1.57, 9.18, 7.0], [-2.35, 4.59, 7.84], [-2.25, 1.53, 7.97], [-2.25, 7.65, 7.97], [-3.5, 9.17, 8.59], [-3.47, 2.95, 8.83], [-3.47, 6.23, 8.83], [-1.01, 7.59, 9.38], [-1.01, 1.59, 9.38], [-0.96, 4.59, 9.41], [-4.67, 9.17, 10.26], [-4.69, 6.11, 10.29], [-4.69, 3.07, 10.29], [-3.81, 4.59, 11.18], [-3.76, 1.61, 11.22], [-3.77, 7.57, 11.23], [-1.42, 6.2, 11.7], [-1.42, 2.98, 11.7], [-1.46, 0.0, 11.75], [-2.35, 4.59, 12.64], [-2.35, 1.54, 12.64], [-2.35, 7.64, 12.64], [-3.25, 0.0, 13.54], [-3.3, 2.98, 13.59], [-3.3, 6.19, 13.59], [-0.95, 7.57, 14.05], [-0.95, 1.6, 14.05], [-0.9, 4.59, 14.1], [-4.71, 0.0, 15.0], [-4.71, 6.13, 15.0], [-4.71, 3.05, 15.0], [-3.81, 4.59, 15.89], [-3.76, 1.6, 15.95], [-3.76, 7.57, 15.95], [-1.4, 6.19, 16.4], [-1.4, 2.98, 16.4], [-1.46, 0.0, 16.45], [-2.35, 4.59, 17.35], [-2.35, 1.54, 17.35], [-2.35, 7.64, 17.35], [-3.25, 0.0, 18.25], [-3.3, 2.98, 18.3], [-3.3, 6.19, 18.3], [-0.95, 7.57, 18.75], [-0.95, 1.6, 18.75], [-0.9, 4.59, 18.81], [-4.71, 0.0, 19.7], [-4.71, 6.13, 19.7], [-4.71, 3.05, 19.7], [-3.81, 4.59, 20.59], [-3.76, 1.58, 20.62], [-3.75, 7.57, 20.64], [-1.37, 6.19, 21.15], [-1.41, 2.98, 21.13], [-1.45, 0.01, 21.17], [-2.35, 4.58, 22.06], [-2.41, 1.54, 22.07], [-2.31, 7.68, 22.03], [-3.3, 9.16, 22.97], [-3.45, 2.96, 22.92], [-3.36, 6.21, 22.89], [-1.13, 7.55, 23.61], [-1.06, 1.6, 23.46], [-1.12, 4.55, 23.68], [-4.74, 9.11, 24.6], [-4.66, 6.05, 24.21], [-4.64, 2.97, 24.45], [-3.69, 4.58, 25.02], [-3.85, 1.64, 25.38], [-4.5, 7.19, 25.67], [-6.59, 6.27, 6.87], [-6.58, 2.91, 6.87], [-6.28, 9.18, 7.0], [-7.06, 4.59, 7.84], [-6.95, 1.53, 7.97], [-6.95, 7.65, 7.97], [-8.21, 9.17, 8.59], [-8.17, 2.95, 8.83], [-8.17, 6.23, 8.83], [-5.72, 7.59, 9.38], [-5.72, 1.59, 9.38], [-5.67, 4.59, 9.41], [-9.37, 9.17, 10.26], [-9.4, 6.11, 10.29], [-9.4, 3.07, 10.29], [-8.51, 4.59, 11.18], [-8.47, 1.61, 11.22], [-8.47, 7.57, 11.23], [-6.13, 6.2, 11.7], [-6.13, 2.98, 11.7], [-6.17, 0.0, 11.75], [-7.06, 4.59, 12.64], [-7.06, 1.54, 12.64], [-7.06, 7.64, 12.64], [-7.96, 0.0, 13.54], [-8.01, 2.98, 13.59], [-8.01, 6.19, 13.59], [-5.66, 7.57, 14.05], [-5.66, 1.6, 14.05], [-5.6, 4.59, 14.1], [0.0, 0.0, 15.0], [0.0, 6.13, 15.0], [0.0, 3.05, 15.0], [-8.51, 4.59, 15.89], [-8.46, 1.6, 15.95], [-8.46, 7.57, 15.95], [-6.11, 6.19, 16.4], [-6.11, 2.98, 16.4], [-6.16, 0.0, 16.45], [-7.06, 4.59, 17.35], [-7.06, 1.54, 17.35], [-7.06, 7.64, 17.35], [-7.96, 0.0, 18.25], [-8.01, 2.98, 18.3], [-8.01, 6.19, 18.3], [-5.66, 7.57, 18.75], [-5.66, 1.6, 18.75], [-5.6, 4.59, 18.81], [0.0, 0.0, 19.7], [0.0, 6.13, 19.7], [0.0, 3.05, 19.7], [-8.52, 4.59, 20.6], [-8.45, 1.62, 20.65], [-8.47, 7.58, 20.64], [-6.11, 6.2, 21.14], [-6.07, 2.98, 21.16], [-6.16, 9.16, 21.17], [-7.05, 4.59, 22.05], [-7.01, 1.49, 22.03], [-7.11, 7.63, 22.09], [-8.02, 0.02, 22.96], [-8.04, 2.98, 22.91], [-8.14, 6.21, 22.97], [-5.75, 7.61, 23.48], [-5.83, 1.61, 23.61], [-5.86, 4.64, 23.7], [-0.13, 0.05, 24.5], [-9.34, 6.17, 24.47], [-9.34, 3.12, 24.23], [-8.47, 4.58, 25.14], [-9.18, 1.91, 25.63], [-8.61, 7.57, 25.37], [-7.85, 4.61, 50.7], [-2.65, 2.33, 50.73], [-8.35, 2.31, 50.73], [-5.5, 2.29, 49.21], [-0.79, 2.31, 49.53], [-5.52, 8.61, 48.11], [-5.47, 5.15, 48.14], [-7.86, 0.0, 47.29], [-3.14, 0.01, 47.39], [-7.31, 2.31, 46.38], [-3.69, 2.28, 46.39], [-0.79, 2.29, 45.15], [-5.5, 2.29, 45.14], [-5.5, 4.06, 43.83], [-5.5, 0.52, 43.84], [-7.85, 4.59, 43.03], [-7.85, 0.0, 43.03], [-2.6, 2.3, 42.16], [-8.4, 2.29, 42.17], [-5.5, 2.29, 40.92], [-0.79, 2.29, 40.9], [-5.5, 8.65, 39.6], [-5.5, 5.11, 39.6], [-7.85, 0.0, 38.79], [-7.85, 4.59, 38.8], [-7.3, 2.3, 37.93], [-3.7, 2.29, 37.93], [-0.79, 2.29, 36.68], [-5.5, 2.29, 36.67], [-5.5, 4.06, 35.36], [-5.5, 0.52, 35.37], [-7.85, 4.59, 34.56], [-7.85, 0.0, 34.56], [-2.6, 2.3, 33.69], [-8.4, 2.29, 33.7], [-5.5, 2.29, 32.45], [-0.79, 2.29, 32.43], [-5.54, 8.65, 31.12], [-5.53, 5.09, 31.16], [-7.93, 9.06, 30.24], [-7.89, 4.66, 30.36], [-7.18, 2.28, 29.7], [-3.65, 2.23, 29.01], [-0.41, 2.6, 28.08], [-5.69, 2.14, 28.07], [-5.99, 3.82, 26.71], [-6.03, 0.3, 26.95], [-8.31, 8.86, 27.31], [-3.15, 0.02, 50.7], [-7.35, 6.92, 50.73], [-3.64, 6.89, 50.73], [-0.8, 6.88, 49.21], [-5.5, 6.9, 49.53], [-0.82, 4.03, 48.11], [-0.77, 0.57, 48.14], [-3.15, 4.59, 47.29], [-7.85, 4.59, 47.39], [-2.6, 6.9, 46.38], [-8.4, 6.87, 46.39], [-5.5, 6.88, 45.15], [-0.79, 6.88, 45.14], [-0.79, 8.65, 43.83], [-0.79, 5.11, 43.84], [-3.14, 0.0, 43.03], [-3.14, 4.59, 43.03], [-7.3, 6.88, 42.16], [-3.7, 6.88, 42.17], [-0.79, 6.88, 40.92], [-5.5, 6.88, 40.9], [-0.79, 4.06, 39.6], [-0.79, 0.52, 39.6], [-3.14, 4.59, 38.79], [-3.14, 0.0, 38.8], [-2.6, 6.88, 37.93], [-8.4, 6.88, 37.93], [-5.5, 6.88, 36.68], [-0.79, 6.88, 36.67], [-0.79, 8.65, 35.36], [-0.79, 5.11, 35.37], [-3.14, 0.0, 34.56], [-3.14, 4.59, 34.56], [-7.3, 6.88, 33.69], [-3.7, 6.88, 33.7], [-0.79, 6.88, 32.45], [-5.5, 6.88, 32.43], [-0.83, 4.07, 31.15], [-0.83, 0.53, 31.13], [-3.23, 4.39, 30.23], [-3.19, 0.11, 30.32], [-2.65, 6.83, 29.75], [-8.51, 6.82, 29.2], [-5.37, 6.79, 28.15], [-1.12, 7.05, 28.19], [-1.42, 8.97, 27.19], [-1.35, 5.45, 26.71], [-3.37, 4.16, 27.31]], "relaxed_positions_A": [[-1.88, 6.27, 6.87], [-1.88, 2.91, 6.87], [-1.57, 9.18, 7.0], [-2.35, 4.59, 7.84], [-2.25, 1.53, 7.97], [-2.25, 7.65, 7.97], [-3.5, 9.17, 8.59], [-3.47, 2.95, 8.83], [-3.47, 6.23, 8.83], [-1.01, 7.59, 9.38], [-1.01, 1.59, 9.38], [-0.96, 4.59, 9.41], [-4.67, 9.17, 10.26], [-4.69, 6.11, 10.29], [-4.69, 3.07, 10.29], [-3.81, 4.59, 11.18], [-3.76, 1.61, 11.22], [-3.77, 7.57, 11.23], [-1.42, 6.2, 11.7], [-1.42, 2.98, 11.7], [-1.46, 0.0, 11.75], [-2.35, 4.59, 12.64], [-2.35, 1.54, 12.64], [-2.35, 7.64, 12.64], [-3.25, 0.0, 13.54], [-3.3, 2.98, 13.59], [-3.3, 6.19, 13.59], [-0.95, 7.57, 14.05], [-0.95, 1.6, 14.05], [-0.9, 4.59, 14.1], [-4.71, 0.0, 15.0], [-4.71, 6.13, 15.0], [-4.71, 3.05, 15.0], [-3.81, 4.59, 15.89], [-3.76, 1.6, 15.95], [-3.76, 7.57, 15.95], [-1.4, 6.19, 16.4], [-1.4, 2.98, 16.4], [-1.46, 0.0, 16.45], [-2.35, 4.59, 17.35], [-2.35, 1.54, 17.35], [-2.35, 7.64, 17.35], [-3.25, 0.0, 18.25], [-3.3, 2.98, 18.3], [-3.3, 6.19, 18.3], [-0.95, 7.57, 18.75], [-0.95, 1.6, 18.75], [-0.9, 4.59, 18.81], [-4.71, 0.0, 19.7], [-4.71, 6.13, 19.7], [-4.71, 3.05, 19.7], [-3.81, 4.59, 20.59], [-3.76, 1.59, 20.61], [-3.74, 7.56, 20.64], [-1.37, 6.2, 21.14], [-1.41, 2.98, 21.12], [-1.45, 0.01, 21.17], [-2.35, 4.59, 22.06], [-2.4, 1.54, 22.08], [-2.31, 7.68, 22.04], [-3.3, 9.16, 22.96], [-3.44, 2.96, 22.92], [-3.36, 6.21, 22.9], [-1.12, 7.55, 23.6], [-1.04, 1.6, 23.46], [-1.11, 4.57, 23.68], [-4.74, 9.09, 24.62], [-4.66, 6.03, 24.23], [-4.63, 2.95, 24.47], [-3.67, 4.56, 25.01], [-3.84, 1.61, 25.37], [-4.54, 7.16, 25.7], [-6.59, 6.27, 6.87], [-6.58, 2.91, 6.87], [-6.28, 9.18, 7.0], [-7.06, 4.59, 7.84], [-6.95, 1.53, 7.97], [-6.95, 7.65, 7.97], [-8.21, 9.17, 8.59], [-8.17, 2.95, 8.83], [-8.17, 6.23, 8.83], [-5.72, 7.59, 9.38], [-5.72, 1.59, 9.38], [-5.67, 4.59, 9.41], [-9.37, 9.17, 10.26], [-9.4, 6.11, 10.29], [-9.4, 3.07, 10.29], [-8.51, 4.59, 11.18], [-8.47, 1.61, 11.22], [-8.47, 7.57, 11.23], [-6.13, 6.2, 11.7], [-6.13, 2.98, 11.7], [-6.17, 0.0, 11.75], [-7.06, 4.59, 12.64], [-7.06, 1.54, 12.64], [-7.06, 7.64, 12.64], [-7.96, 0.0, 13.54], [-8.01, 2.98, 13.59], [-8.01, 6.19, 13.59], [-5.66, 7.57, 14.05], [-5.66, 1.6, 14.05], [-5.6, 4.59, 14.1], [0.0, 0.0, 15.0], [0.0, 6.13, 15.0], [0.0, 3.05, 15.0], [-8.51, 4.59, 15.89], [-8.46, 1.6, 15.95], [-8.46, 7.57, 15.95], [-6.11, 6.19, 16.4], [-6.11, 2.98, 16.4], [-6.16, 0.0, 16.45], [-7.06, 4.59, 17.35], [-7.06, 1.54, 17.35], [-7.06, 7.64, 17.35], [-7.96, 0.0, 18.25], [-8.01, 2.98, 18.3], [-8.01, 6.19, 18.3], [-5.66, 7.57, 18.75], [-5.66, 1.6, 18.75], [-5.6, 4.59, 18.81], [0.0, 0.0, 19.7], [0.0, 6.13, 19.7], [0.0, 3.05, 19.7], [-8.51, 4.59, 20.59], [-8.45, 1.61, 20.65], [-8.46, 7.58, 20.63], [-6.11, 6.2, 21.13], [-6.07, 2.97, 21.15], [-6.16, 9.16, 21.17], [-7.05, 4.59, 22.05], [-7.02, 1.49, 22.04], [-7.09, 7.63, 22.09], [-8.02, 0.02, 22.95], [-8.04, 2.97, 22.92], [-8.13, 6.2, 22.95], [-5.74, 7.6, 23.47], [-5.82, 1.6, 23.6], [-5.85, 4.61, 23.69], [-0.12, 0.06, 24.52], [-9.33, 6.18, 24.48], [-9.34, 3.14, 24.24], [-8.43, 4.6, 25.12], [-9.21, 1.94, 25.65], [-8.58, 7.58, 25.36], [-7.87, 4.62, 50.75], [-2.67, 2.34, 50.78], [-8.37, 2.31, 50.78], [-5.52, 2.3, 49.26], [-0.81, 2.32, 49.58], [-5.54, 8.62, 48.16], [-5.49, 5.16, 48.19], [-7.87, 0.01, 47.34], [-3.16, 0.01, 47.43], [-7.33, 2.32, 46.43], [-3.71, 2.29, 46.44], [-0.81, 2.3, 45.2], [-5.52, 2.3, 45.18], [-5.51, 4.07, 43.88], [-5.51, 0.53, 43.89], [-7.87, 4.6, 43.08], [-7.87, 0.01, 43.08], [-2.61, 2.3, 42.21], [-8.42, 2.3, 42.22], [-5.52, 2.3, 40.97], [-0.81, 2.3, 40.95], [-5.51, 8.66, 39.65], [-5.51, 5.12, 39.65], [-7.87, 0.01, 38.84], [-7.87, 4.6, 38.85], [-7.32, 2.3, 37.98], [-3.72, 2.3, 37.98], [-0.81, 2.3, 36.73], [-5.52, 2.3, 36.72], [-5.51, 4.07, 35.41], [-5.51, 0.53, 35.42], [-7.87, 4.6, 34.61], [-7.87, 0.01, 34.61], [-2.61, 2.3, 33.74], [-8.42, 2.3, 33.75], [-5.52, 2.3, 32.5], [-0.81, 2.3, 32.48], [-5.58, 8.65, 31.15], [-5.56, 5.1, 31.19], [-7.97, 9.07, 30.28], [-7.93, 4.68, 30.44], [-7.17, 2.3, 29.74], [-3.65, 2.24, 29.03], [-0.41, 2.61, 28.13], [-5.7, 2.13, 28.1], [-6.0, 3.78, 26.69], [-6.0, 0.27, 26.99], [-8.29, 8.91, 27.33], [-3.16, 0.03, 50.75], [-7.37, 6.93, 50.78], [-3.66, 6.9, 50.78], [-0.81, 6.89, 49.26], [-5.52, 6.9, 49.58], [-0.83, 4.03, 48.16], [-0.79, 0.57, 48.19], [-3.17, 4.6, 47.34], [-7.86, 4.6, 47.43], [-2.62, 6.91, 46.43], [-8.41, 6.88, 46.44], [-5.52, 6.89, 45.2], [-0.81, 6.89, 45.18], [-0.81, 8.66, 43.88], [-0.81, 5.12, 43.89], [-3.16, 0.01, 43.08], [-3.16, 4.6, 43.08], [-7.32, 6.89, 42.21], [-3.72, 6.89, 42.22], [-0.81, 6.89, 40.97], [-5.52, 6.89, 40.95], [-0.81, 4.07, 39.65], [-0.81, 0.53, 39.65], [-3.16, 4.6, 38.84], [-3.16, 0.01, 38.85], [-2.61, 6.89, 37.98], [-8.42, 6.89, 37.98], [-5.52, 6.89, 36.73], [-0.81, 6.89, 36.72], [-0.81, 8.66, 35.41], [-0.81, 5.12, 35.42], [-3.16, 0.01, 34.61], [-3.16, 4.6, 34.61], [-7.32, 6.89, 33.74], [-3.72, 6.89, 33.75], [-0.81, 6.89, 32.5], [-5.52, 6.89, 32.48], [-0.87, 4.08, 31.18], [-0.86, 0.55, 31.16], [-3.27, 4.4, 30.24], [-3.24, 0.11, 30.4], [-2.67, 6.83, 29.75], [-8.54, 6.82, 29.23], [-5.44, 6.74, 28.19], [-1.13, 7.07, 28.2], [-1.38, 8.99, 27.19], [-1.34, 5.48, 26.69], [-3.33, 4.17, 27.36]], "largest_force_eV_per_A": 0.02}, "notes_on_the_results": {"warnings": ["The slab of Ag₂BaGeS₄ carries a field, by which its levels are put 0.21 eV higher at the interface than in its middle. The values are less sure for that.", "Ag₂BaGeS₄'s bare levels, and so the dipole, are those of its partly filled plane, and may be far from a real surface's. So may the line-up, where the crystals hardly bond.", "The joined cell has rearranged, moving an atom of Ag in Ag₂BaGeS₄ by 1.3 Å, and another search could end elsewhere."]}, "run_times": ["structure search with the learned potential PET-MAD and D3 (240 atoms): 451 s on 16 vCPUs (Intel Xeon).", "r²SCAN+rVV10 potentials and edges of a bulk crystal in our DFT code, 2 runs (8 to 18 atoms): 5 to 7 s each on 16 vCPUs (AMD EPYC).", "HSE06 band edges of a bulk crystal in our DFT code, 2 runs (8 to 18 atoms): 12 to 15 s each on 16 vCPUs (AMD EPYC, Intel Xeon).", "r²SCAN+rVV10 relaxation of a slab in our DFT code, 3 runs (96 to 240 atoms): 196 to 760 s each on 16 vCPUs (AMD EPYC, Intel Xeon).", "r²SCAN+rVV10 single point of a slab in our DFT code, 3 runs (96 to 240 atoms): 50 to 183 s each on 16 vCPUs (AMD EPYC, Intel Xeon)."]}